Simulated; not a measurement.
{"series": "Core-level shifts of O in diamond", "what_changes": "its site, its partner and the charge", "about": "These values are gathered from the members' own records, and the series may have further members that aren't given here. A pair of members is compared in the methods that have both. The methods disagree on it if two put it in opposite orders, each by more than any stated margin, and it's otherwise too close to tell if one is within that margin. Signs are counted likewise. A percentage is null where the mean size is within the margin. Agreement between methods doesn't show that they're right.", "quantities": [{"quantity": "its O 1s shift, against the line of O_i(0) in the same crystal, in eV", "methods_and_checks": ["Each is a ΔSCF shift in VASP, with a whole core hole, on r²SCAN's structure in a cell of 216 sites, and is positive for a higher binding energy. A small v is a vacancy. This method missed its lab check: r²SCAN's shifts of hosts' atoms were a mean 56% off those measured for the same bonds at surfaces, at interfaces and in films, mostly too large at charged defects and too small at neutral ones, and its shifts of guests were 89% off. That of Si–H in silicon had the wrong sign, and no metal's line was checked. With one k-point, atoms that should be alike beside a deep defect in silicon can differ in their places and shifts, and the most shifted of them is the one given. This host has shown the same error."], "members": [{"member": "Al_C–O_C(+1)", "note": "The O has 3 C at 1.62 Å and 1 Al at 1.75 Å. With the hole the far atoms feel only part of the charge that they do of a hole in the perfect crystal (67% in r²SCAN and 59% in PBEsol). So some charge may have fallen towards that hole, or another final state may lie close by, and this shift is less sure.", "r²SCAN": 3.69, "HSE06": 3.91, "PBEsol": 3.53}, {"member": "Al_C–O_C(-1)", "note": "The O has 2 C at 1.40 Å and 1 Al at 1.67 Å.", "r²SCAN": 0.46, "HSE06": 0.47, "PBEsol": 0.39}, {"member": "As_C–O_C(+1)", "note": "The O has 2 C at 1.42 Å and 1 As at 1.77 Å.", "r²SCAN": 2.27, "HSE06": 2.35, "PBEsol": 2.19}, {"member": "B_C–O_C(+1)", "note": "The O has 3 C at 1.63 Å and 1 B at 1.69 Å. With the hole the far atoms feel only part of the charge that they do of a hole in the perfect crystal (70% in r²SCAN and 66% in PBEsol). So some charge may have fallen towards that hole, or another final state may lie close by, and this shift is less sure.", "r²SCAN": 3.77, "HSE06": 3.98, "PBEsol": 3.7}, {"member": "Be_C–O_C(-2)", "note": "The O has 2 C at 1.43 Å and 1 Be at 1.59 Å.", "r²SCAN": -0.74, "HSE06": -0.71, "PBEsol": -0.8}, {"member": "Be_C–O_C(0)", "note": "The O has 3 C at 1.59 to 1.60 Å and 1 Be at 1.68 Å.", "r²SCAN": 3.02, "HSE06": 3.2, "PBEsol": 2.93}, {"member": "Ge_C–O_C(+2)", "note": "The O has 3 C at 1.63 to 1.64 Å and 1 Ge at 1.82 Å. With the hole the far atoms feel only part of the charge that they do of a hole in the perfect crystal (56% in r²SCAN). So some charge may have fallen towards that hole, or another final state may lie close by, and this shift is less sure.", "r²SCAN": 4.41, "HSE06": 4.67}, {"member": "Ge_C–O_C(-2)", "note": "The O has 2 C at 1.28 to 1.31 Å. The O has left its site for the middle of a C–C bond, and the other guest has moved towards the emptied site, so the pair's name fits poorly.", "r²SCAN": -1.77, "HSE06": -1.8, "PBEsol": -1.77}, {"member": "Ge_C–O_C(0)", "note": "The O has 2 C at 1.41 Å and 1 Ge at 1.76 Å.", "r²SCAN": 1.28, "HSE06": 1.35, "PBEsol": 1.22}, {"member": "Mg_C–O_C(-2)", "note": "The O has 2 C at 1.38 Å and 1 Mg at 1.72 Å.", "r²SCAN": -0.92, "HSE06": -0.94, "PBEsol": -0.96}, {"member": "N_C–O_C(+1)", "note": "The O has 3 C at 1.51 to 1.52 Å.", "r²SCAN": 3.16, "HSE06": 3.33, "PBEsol": 3.08}, {"member": "N_C–O_C(-1)", "note": "The O has 2 C at 1.37 Å.", "r²SCAN": -1.3, "HSE06": -1.34, "PBEsol": -1.28}, {"member": "O_C(+2)", "note": "The O has 4 C at 1.67 Å. With the hole the far atoms feel only part of the charge that they do of a hole in the perfect crystal (51% in r²SCAN and 69% in HSE06). So some charge may have fallen towards that hole, or another final state may lie close by, and this shift is less sure.", "r²SCAN": 4.4, "HSE06": 4.66}, {"member": "O_C(-2)", "note": "The O has 2 C at 1.37 Å.", "r²SCAN": -2.09, "HSE06": -2.18, "PBEsol": -2.04}, {"member": "O_C–O_C(+2)", "note": "The O has 3 C at 1.53 Å.", "r²SCAN": 3.97, "HSE06": 4.16, "PBEsol": 3.9}, {"member": "O_C–O_C(-2)", "note": "The O has 2 C at 1.36 to 1.37 Å.", "r²SCAN": -2.06, "HSE06": -2.13, "PBEsol": -2.04}, {"member": "O_C–S_C(+2)", "note": "The O has 3 C at 1.52 Å.", "r²SCAN": 3.6, "HSE06": 3.78, "PBEsol": 3.56}, {"member": "O_C–Sn_C(+2)", "note": "The O has 3 C at 1.61 to 1.63 Å and 1 Sn at 1.93 Å. With the hole the far atoms feel only part of the charge that they do of a hole in the perfect crystal (61% in r²SCAN). So some charge may have fallen towards that hole, or another final state may lie close by, and this shift is less sure.", "r²SCAN": 4.09, "HSE06": 4.36}, {"member": "O_C–Sn_C(-2)", "note": "The O has 2 C at 1.29 to 1.31 Å and 1 Sn at 2.29 Å. The O has left its site for the middle of a C–C bond, and the other guest has moved towards the emptied site, so the pair's name fits poorly.", "r²SCAN": -1.68, "HSE06": -1.7, "PBEsol": -1.68}, {"member": "O_C–Sn_C(0)", "note": "The O has 2 C at 1.40 Å and 1 Sn at 1.88 Å.", "r²SCAN": 0.93, "HSE06": 0.99, "PBEsol": 0.87}, {"member": "O_C–v_C(+2)", "note": "The O has 3 C at 1.55 to 1.56 Å.", "r²SCAN": 3.87, "HSE06": 4.07, "PBEsol": 3.79}], "agreement": {"margin": 0.1, "all methods": {"on_each_member's_sign": {"agree": 21, "disagree": 0}, "on_each_pair's_order": {"agree": 203, "disagree": 0, "too_close_to_tell": 7}}, "HSE06 against r²SCAN": {"on_each_member's_sign": {"agree": 21, "disagree": 0}, "on_each_pair's_order": {"agree": 203, "disagree": 0, "too_close_to_tell": 7}, "mean_difference": 0.101, "mean_absolute_difference_as_percent_of_the_mean_size": 5.0, "mean_absolute_difference_in_changes_between_members_as_percent_of_their_mean_size": 4.9}, "PBEsol against r²SCAN": {"on_each_member's_sign": {"agree": 18, "disagree": 0}, "on_each_pair's_order": {"agree": 147, "disagree": 0, "too_close_to_tell": 6}, "mean_difference": -0.0483, "mean_absolute_difference_as_percent_of_the_mean_size": 2.6, "mean_absolute_difference_in_changes_between_members_as_percent_of_their_mean_size": 2.0}}}]}